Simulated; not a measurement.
{"formula": "CsScNpS5", "space_group": "Cmcm", "property": "Bader charges", "method": {"name": "r²SCAN+rVV10, with Bader's analysis of the density", "program": "our DFT code", "known_error": "In our tests on over 100 crystals, our DFT code's and VASP's mean charges of an element differed by 0.01 e in the median, and by about 0.3 e at most, in perchlorates, where our DFT code's match a calculation with all the electrons."}, "notes": ["Sites are numbered by element in the order of the structure's list, and are given only where an element's atoms differ by 0.05 e or more.", "A Bader charge is not an oxidation state: in a salt it's usually smaller, and in an alloy it also counts how the atoms share the space.", "Our own script averages the atoms' charges, and gives any maximum of the density on a bond between two like atoms of a non-metal or metalloid to those atoms.", "The values leave out spin–orbit coupling.", "The remaining notes are on the crystal's structure and ground state.", "A partly filled 5f shell has several states in r²SCAN, and a calculation can end in one that is up to 0.1 eV per atom above the lowest, with another gap and another ranking of the magnetic orders.", "The ground state's moments on neptunium are the spins alone, without the orbital moments that spin–orbit coupling brings. The real moments on neptunium, and their order, may be quite different, or they may vanish.", "r²SCAN puts the filled 5f levels of neptunium too high and the empty ones too low, so the real gap may be much wider than r²SCAN's.", "r²SCAN+rVV10 can choose the wrong magnetic order, or give one to a crystal that really has none."], "caution": "The crystal's structure or ground state is in some doubt; see the notes after the results.", "values": {"mean_charges_e": {"Cs": 0.82, "Sc": 1.88, "Np": 2.01, "S": -0.94}, "charges_of_unlike_sites_e": {"S1": -1.19, "S2": -0.56, "S3": -1.2}, "mean_basin_volumes_Å3": {"Cs": 34.9, "Sc": 10.2, "Np": 18.1, "S": 28.2}}, "structure": {"cell": {"a": 3.9, "b": 20.799, "c": 10.072}, "sites": [["Cs", "4c", 0, 0.1622, 0.25], ["Sc", "4a", 0, 0, 0], ["Np", "4c", 0, 0.3841, 0.25], ["S", "4c", 0, 0.9779, 0.25], ["S", "8f", 0, 0.1985, 0.6467], ["S", "8f", 0, 0.4177, 0.5145]], "relaxed_in": "r²SCAN+rVV10", "starting_structure": "a guess, made by putting other elements into another crystal's structure, and relaxing or resizing it with learned potentials"}, "ground_state": {"method": "r²SCAN+rVV10", "program": "our DFT code", "energy_above_hull_meV_per_atom": 0, "magnetic_order": "ferromagnetic", "kind_of_order_is_decided_in_this_method": false}, "notes_on_the_results": {"notes": ["The remaining notes are on the crystal's structure and ground state.", "The magnetic order is undecided, since the lowest states are too close to rank with confidence."]}, "run_times": {"this_property": ["Our DFT code, r²SCAN+rVV10 single point with Bader charges (16 atoms, 120 k-points, spin-polarised): 64 s on 16 vCPUs (Intel Xeon)."]}}